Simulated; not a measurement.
{"material": "Fm-3m ZrO₂(111) on P4₂/mnm TiO₂(100)", "family": "junctions of semiconductors and insulators", "design": {"substrate": "TiO2", "film": "ZrO2 Fm-3m", "fit": 1}, "method": "One abrupt interface between two stoichiometric slabs in vacuum, at 0 K, with the film strained to the substrate. Indices are on the axes of each space group's standard setting. Each crystal was relaxed beforehand in r²SCAN+rVV10 in VASP. The learned potential PET-MAD ranked its faces and endings, and with D3 chose the arrangement, and but for magnetic metals and some other magnets set the film's thinning and inner displacements and each slab's far face, which DFT holds as they are. r²SCAN+rVV10 in our DFT code (PAW, 480 eV, dipole correction) relaxed up to 6 Å on each side of the interface, and the same atoms of each slab alone, for up to three pairs of endings. The values are those of the pair with the highest work of separation less the cost of its two cuts, which is the potential's less what the bare slabs gain in DFT. Band edges are those of the unstrained bulk crystals in HSE06, plus any spin–orbit shift from r²SCAN in VASP, lined up by the atoms' potentials in each slab's middle, and followed to the interface along any field there.", "check_against_measurements": {"summary": "The valence offsets were compared with published measurements on 103 pairs, whatever face was measured, and the conduction offsets on 40, many of them derived from measured gaps. They were 0.91 and 0.93 eV off (root mean square). Half of the valence offsets were within 0.38 eV, but 19 missed by over 1 eV, and the worst by 3.9 eV. Sorted afterwards, those with a face that is said to be made neutral by a partly filled plane, or with a warning of a field, did no better than predicting no change, and those with a gap of over 6 eV were about 1.2 eV off. The work and the dipole are unchecked. About a fifth of the library was added after this comparison: most of its magnets, ordered alloys and semimetals, every crystal of over 24 atoms, and those with Pr, Nd or a noble gas.", "properties": {"valence offset": {"bar": "missed, with a mean error in a change of 0.92 eV, against a bar of 0.35 and 1.76 for predicting no change", "least_change_taken_as_resolved": "0.95 eV"}, "conduction offset": {"bar": "missed, with a mean error in a change of 0.70 eV, against a bar of 0.35 and 1.42 for predicting no change", "least_change_taken_as_resolved": "0.95 eV"}}}, "known_limit": "Our DFT code often warns that a k-mesh, which is shifted off Γ, lacks the crystal's symmetry. For 107 bulk crystals with that warning, the HSE06 gaps were within 0.1 eV of VASP's. Its effect on the slabs is untested.", "warnings": ["Nothing tests how far the two crystals would react in time, or whether this interface could be grown. Other faces, endings or oxygen contents can give very different values."], "caution": "Some of these results are doubtful; see the notes after them.", "substrate": {"formula": "TiO2", "space_group": "P4_2/mnm", "lattice_lengths_A": [4.587, 4.587, 2.957], "face": "(100)", "cells_in_the_ending": 1, "outer_planes_before_relaxing": "O, Ti at 0.9 Å, O at 1.8 Å, O at 2.3 Å", "on_the_relaxed_bare_face": "each element's outermost atom lies at a depth of 0.0 Å for O and 1.0 Å for Ti", "hse06_gap_eV": 3.37, "r2scan_rvv10_gap_without_spin_orbit_coupling_eV": 2.21, "spin_orbit_coupling_included": false, "bare_ionisation_energy_eV": 8.38, "bare_electron_affinity_eV": 5.01}, "film": {"formula": "ZrO2", "space_group": "Fm-3m", "lattice_lengths_A": [5.081, 5.081, 5.081], "face": "(111)", "cells_in_the_ending": 1, "outer_planes_before_relaxing": "O, Zr at 0.7 Å, O at 1.5 Å, O at 2.9 Å", "on_the_relaxed_bare_face": "each element's outermost atom lies at a depth of 0.0 Å for O and 0.8 Å for Zr", "note": "The lattice lengths are the unstrained crystal's, and the bare levels the strained film's.", "hse06_gap_eV": 5.0, "r2scan_rvv10_gap_without_spin_orbit_coupling_eV": 3.89, "spin_orbit_coupling_included": true, "bare_ionisation_energy_eV": 8.01, "bare_electron_affinity_eV": 3.01}, "fit": "5 cells of ZrO₂(111) on 4 of TiO₂(100), with [1-21] along [001], in 54.3 Å² and 201 atoms; the film is strained by +2.1% and −5.0% in the plane and +1.9% along its normal", "values": {"valence_offset_eV": -0.35, "conduction_offset_eV": 1.27, "work_of_separation_J_per_m2": 1.5, "shortest_distance_across_A": 1.8, "interface_dipole_eV": -0.72, "alignment": "straddling (type I), with the lower conduction edge in TiO₂ and the higher valence edge in TiO₂"}, "standard_errors": {}, "definitions": {"valence_offset_eV": "The film's valence edge less the substrate's.", "conduction_offset_eV": "The film's conduction edge less the substrate's.", "work_of_separation_J_per_m2": "The energy to part the interface into two relaxed slabs, with the film still strained.", "shortest_distance_across_A": "The shortest distance between an atom of the substrate and one of the film.", "interface_dipole_eV": "How far joining raises the film's levels against the substrate's, from where a common vacuum level puts them."}, "search": ["the learned potential PET-MAD, with D3's dispersion, relaxed 32 placings, and has a work of separation of 1.52 J/m² for this one", "TiO₂ ends, before relaxing and in one cell of its face, in O, Ti at 0.9 Å, O at 1.8 Å, O at 2.3 Å", "ZrO₂ ends, before relaxing and in one cell of its face, in O, Zr at 0.7 Å, O at 1.5 Å, O at 2.9 Å"], "other_endings": [], "bonding": "shortest distance across 1.80 Å (O–Ti, the film's atom first); contacts within 1.17 times their covalent radii and 0.7 Å of both atoms' shortest: O–Ti 5.5 per nm² at 1.80–2.11 Å, Zr–O 7.4 per nm² at 2.07–2.33 Å", "structure": {"cell_A": [[-5.915, 0.0, 0.0], [-2.957, -9.175, 0.0], [0.0, 0.0, 51.84]], "symbols": "O Ti O O Ti O O Ti O O Ti O O Ti O O Ti O O Ti O O Ti O O Ti O O Ti O O Ti O O Ti O O Ti O O Ti O O Ti O O Ti O O Ti O O Ti O O Ti O O Ti O O Ti O O Ti O O Ti O O Ti O O Ti O O Ti O O Ti O O Ti O O Ti O O Ti O O Ti O O Ti O O Zr O O Zr O O Zr O O Zr O O Zr O O Zr O O Zr O O Zr O O Zr O O Zr O O Zr O O Zr O O Zr O O Zr O O Zr O O Zr O O Zr O O Zr O O Zr O O Zr O O Zr O O Zr O O Zr O O Zr O O Zr O O Zr O O Zr O O Zr O O Zr O O Zr O O Zr O O Zr O O Zr O O Zr O O Zr O", "substrate_atoms": 96, "positions_from_the_learned_potential_A": [[-5.92, -2.87, 6.61], [-4.44, -2.38, 7.59], [-5.91, -1.17, 8.37], [-4.44, -3.58, 8.96], [-5.92, -4.62, 9.83], [-4.44, -0.85, 10.73], [-5.91, -3.14, 11.24], [-4.44, -2.29, 12.14], [-5.91, -1.4, 13.04], [-4.44, -3.69, 13.54], [-5.91, -4.59, 14.44], [-4.44, -0.9, 15.34], [-5.91, -3.19, 15.83], [-4.44, -2.29, 16.73], [-5.91, -1.4, 17.63], [-4.44, -3.69, 18.13], [-5.91, -4.59, 19.03], [-4.43, -0.87, 19.93], [-5.9, -3.19, 20.44], [-4.39, -2.3, 21.27], [-5.93, -1.38, 22.23], [-4.33, -3.6, 22.75], [-5.91, -4.31, 23.55], [-4.5, -0.86, 24.65], [-2.96, -2.87, 6.61], [-1.48, -2.38, 7.59], [-2.95, -1.17, 8.37], [-1.48, -3.58, 8.96], [-2.97, -4.62, 9.83], [-1.48, -0.85, 10.73], [-2.96, -3.14, 11.24], [-1.48, -2.29, 12.14], [-2.96, -1.4, 13.04], [-1.48, -3.69, 13.54], [-2.96, -4.59, 14.44], [-1.48, -0.9, 15.34], [-2.96, -3.19, 15.83], [-1.48, -2.29, 16.73], [-2.96, -1.4, 17.63], [-1.48, -3.69, 18.13], [-2.96, -4.59, 19.03], [-1.49, -0.88, 19.91], [-2.98, -3.16, 20.4], [-1.42, -2.2, 21.38], [-2.95, -1.35, 22.26], [-1.57, -3.66, 22.66], [-2.95, -4.78, 23.48], [-1.45, -0.84, 24.6], [-5.92, -7.46, 6.61], [-4.44, -6.96, 7.59], [-5.91, -5.76, 8.37], [-4.44, -8.17, 8.96], [-2.97, -0.03, 9.83], [-4.44, -5.44, 10.73], [-5.91, -7.72, 11.24], [-4.44, -6.88, 12.14], [-5.91, -5.98, 13.04], [-4.44, -8.28, 13.54], [-2.96, 0.0, 14.44], [-4.44, -5.49, 15.34], [-5.91, -7.78, 15.83], [-4.44, -6.88, 16.73], [-5.91, -5.98, 17.63], [-4.44, -8.28, 18.13], [-2.96, 0.0, 19.03], [-4.43, -5.49, 19.93], [-5.91, -7.78, 20.41], [-4.41, -6.97, 21.27], [-5.93, -5.95, 22.18], [-4.5, -8.22, 22.76], [-5.91, -9.17, 23.63], [-4.46, -5.39, 24.46], [-2.96, -7.46, 6.61], [-7.4, -6.96, 7.59], [-2.95, -5.76, 8.37], [-7.39, -8.17, 8.96], [-5.92, -0.03, 9.83], [-7.39, -5.44, 10.73], [-2.96, -7.72, 11.24], [-7.39, -6.88, 12.14], [-2.96, -5.98, 13.04], [-7.39, -8.28, 13.54], [0.0, 0.0, 14.44], [-7.39, -5.49, 15.34], [-2.96, -7.78, 15.83], [-7.39, -6.88, 16.73], [-2.96, -5.98, 17.63], [-7.39, -8.28, 18.13], [0.0, 0.0, 19.03], [-7.4, -5.48, 19.92], [-2.97, -7.8, 20.44], [-7.28, -6.85, 21.35], [-2.95, -6.03, 22.21], [-7.34, -8.24, 22.77], [-2.93, -9.09, 23.75], [-7.4, -5.23, 24.6], [-3.4, -0.67, 45.23], [-1.5, -0.68, 44.39], [-2.41, -2.5, 43.62], [-1.55, -0.67, 42.21], [-2.51, -2.5, 41.44], [-3.49, -0.67, 40.68], [-2.61, -2.5, 39.22], [-3.57, -0.67, 38.46], [-1.58, -0.67, 37.7], [-3.6, -0.67, 36.23], [-1.6, -0.67, 35.47], [-2.57, -2.5, 34.71], [-1.63, -0.67, 33.24], [-2.59, -2.5, 32.48], [-3.55, -0.67, 31.72], [-2.65, -2.53, 30.32], [-3.69, -0.74, 29.54], [-1.8, -0.68, 28.81], [-3.91, -0.59, 27.22], [-1.96, -0.71, 26.59], [-2.75, -2.85, 26.07], [-6.35, -2.5, 45.23], [-4.46, -2.51, 44.39], [-5.37, -4.34, 43.62], [-4.5, -2.5, 42.21], [-5.47, -4.34, 41.44], [-6.45, -2.5, 40.68], [-5.57, -4.34, 39.22], [-6.53, -2.5, 38.46], [-4.54, -2.5, 37.7], [-6.56, -2.5, 36.23], [-4.56, -2.5, 35.47], [-5.52, -4.34, 34.71], [-4.58, -2.5, 33.24], [-5.55, -4.34, 32.48], [-6.51, -2.5, 31.72], [-5.67, -4.32, 30.24], [-6.59, -2.49, 29.47], [-4.5, -2.57, 28.72], [-6.55, -2.18, 27.27], [-4.68, -2.45, 26.35], [-6.0, -3.16, 24.93], [-6.35, -6.17, 45.23], [-4.46, -6.18, 44.39], [-5.37, -8.01, 43.62], [-4.5, -6.17, 42.21], [-5.47, -8.01, 41.44], [-6.45, -6.17, 40.68], [-5.57, -8.01, 39.22], [-6.53, -6.17, 38.46], [-4.54, -6.17, 37.7], [-6.56, -6.17, 36.23], [-4.56, -6.17, 35.47], [-5.52, -8.01, 34.71], [-4.58, -6.17, 33.24], [-5.55, -8.01, 32.48], [-6.51, -6.17, 31.72], [-5.68, -7.99, 30.27], [-6.56, -6.22, 29.49], [-4.53, -6.18, 28.86], [-6.4, -6.35, 27.26], [-4.56, -6.39, 26.27], [-5.85, -8.06, 25.43], [-3.4, -4.34, 45.23], [-1.5, -4.35, 44.39], [-2.41, -6.17, 43.62], [-1.55, -4.34, 42.21], [-2.51, -6.17, 41.44], [-3.49, -4.34, 40.68], [-2.61, -6.17, 39.22], [-3.57, -4.34, 38.46], [-1.58, -4.34, 37.7], [-3.6, -4.34, 36.23], [-1.6, -4.34, 35.47], [-2.57, -6.17, 34.71], [-1.63, -4.34, 33.24], [-2.59, -6.17, 32.48], [-3.55, -4.34, 31.72], [-2.6, -6.13, 30.3], [-3.64, -4.37, 29.59], [-1.72, -4.23, 28.62], [-5.1, -4.38, 26.89], [-7.22, -4.3, 26.53], [-2.75, -5.84, 26.79], [-3.4, -8.01, 45.23], [-7.42, -8.02, 44.39], [-5.37, -0.67, 43.62], [-7.46, -8.01, 42.21], [-5.47, -0.67, 41.44], [-3.49, -8.01, 40.68], [-5.57, -0.67, 39.22], [-3.57, -8.01, 38.46], [-7.49, -8.01, 37.7], [-3.6, -8.01, 36.23], [-7.52, -8.01, 35.47], [-5.52, -0.67, 34.71], [-7.54, -8.01, 33.24], [-5.55, -0.67, 32.48], [-3.55, -8.01, 31.72], [-5.66, -0.7, 30.24], [-3.68, -7.98, 29.48], [-7.64, -7.96, 28.76], [-3.8, -8.24, 27.25], [-7.64, -7.79, 26.56], [-2.98, -7.71, 24.94]], "relaxed_positions_A": [[-5.92, -2.87, 6.61], [-4.44, -2.38, 7.59], [-5.91, -1.17, 8.37], [-4.44, -3.58, 8.96], [-5.92, -4.62, 9.83], [-4.44, -0.85, 10.73], [-5.91, -3.14, 11.24], [-4.44, -2.29, 12.14], [-5.91, -1.4, 13.04], [-4.44, -3.69, 13.54], [-5.91, -4.59, 14.44], [-4.44, -0.9, 15.34], [-5.91, -3.19, 15.83], [-4.44, -2.29, 16.73], [-5.91, -1.4, 17.63], [-4.44, -3.69, 18.13], [-5.91, -4.59, 19.03], [-4.43, -0.87, 19.93], [-5.9, -3.19, 20.44], [-4.41, -2.29, 21.29], [-5.92, -1.39, 22.22], [-4.34, -3.61, 22.75], [-5.92, -4.33, 23.56], [-4.49, -0.87, 24.64], [-2.96, -2.87, 6.61], [-1.48, -2.38, 7.59], [-2.95, -1.17, 8.37], [-1.48, -3.58, 8.96], [-2.97, -4.62, 9.83], [-1.48, -0.85, 10.73], [-2.96, -3.14, 11.24], [-1.48, -2.29, 12.14], [-2.96, -1.4, 13.04], [-1.48, -3.69, 13.54], [-2.96, -4.59, 14.44], [-1.48, -0.9, 15.34], [-2.96, -3.19, 15.83], [-1.48, -2.29, 16.73], [-2.96, -1.4, 17.63], [-1.48, -3.69, 18.13], [-2.96, -4.59, 19.03], [-1.49, -0.89, 19.92], [-2.97, -3.16, 20.4], [-1.44, -2.22, 21.36], [-2.95, -1.36, 22.26], [-1.56, -3.67, 22.66], [-2.95, -4.77, 23.49], [-1.46, -0.85, 24.59], [-5.92, -7.46, 6.61], [-4.44, -6.96, 7.59], [-5.91, -5.76, 8.37], [-4.44, -8.17, 8.96], [-2.97, -0.03, 9.83], [-4.44, -5.44, 10.73], [-5.91, -7.72, 11.24], [-4.44, -6.88, 12.14], [-5.91, -5.98, 13.04], [-4.44, -8.28, 13.54], [-2.96, 0.0, 14.44], [-4.44, -5.49, 15.34], [-5.91, -7.78, 15.83], [-4.44, -6.88, 16.73], [-5.91, -5.98, 17.63], [-4.44, -8.28, 18.13], [-2.96, 0.0, 19.03], [-4.43, -5.49, 19.93], [-5.91, -7.79, 20.42], [-4.43, -6.95, 21.29], [-5.92, -5.96, 22.18], [-4.49, -8.24, 22.75], [-5.93, -9.17, 23.63], [-4.46, -5.39, 24.46], [-2.96, -7.46, 6.61], [-7.4, -6.96, 7.59], [-2.95, -5.76, 8.37], [-7.39, -8.17, 8.96], [-5.92, -0.03, 9.83], [-7.39, -5.44, 10.73], [-2.96, -7.72, 11.24], [-7.39, -6.88, 12.14], [-2.96, -5.98, 13.04], [-7.39, -8.28, 13.54], [0.0, 0.0, 14.44], [-7.39, -5.49, 15.34], [-2.96, -7.78, 15.83], [-7.39, -6.88, 16.73], [-2.96, -5.98, 17.63], [-7.39, -8.28, 18.13], [0.0, 0.0, 19.03], [-7.4, -5.49, 19.92], [-2.96, -7.8, 20.44], [-7.3, -6.87, 21.34], [-2.94, -6.03, 22.22], [-7.34, -8.24, 22.76], [-2.94, -9.1, 23.74], [-7.4, -5.25, 24.6], [-3.39, -0.67, 45.24], [-1.49, -0.68, 44.4], [-2.4, -2.51, 43.64], [-1.54, -0.67, 42.23], [-2.5, -2.51, 41.46], [-3.48, -0.67, 40.7], [-2.6, -2.51, 39.24], [-3.56, -0.67, 38.48], [-1.57, -0.67, 37.72], [-3.59, -0.67, 36.25], [-1.59, -0.67, 35.49], [-2.56, -2.51, 34.73], [-1.62, -0.67, 33.26], [-2.58, -2.51, 32.5], [-3.54, -0.67, 31.74], [-2.64, -2.53, 30.33], [-3.69, -0.73, 29.55], [-1.8, -0.69, 28.81], [-3.91, -0.59, 27.23], [-1.96, -0.72, 26.59], [-2.75, -2.85, 26.08], [-6.34, -2.51, 45.24], [-4.45, -2.52, 44.4], [-5.36, -4.34, 43.64], [-4.49, -2.51, 42.23], [-5.46, -4.34, 41.46], [-6.44, -2.51, 40.7], [-5.56, -4.34, 39.24], [-6.52, -2.51, 38.48], [-4.53, -2.51, 37.72], [-6.55, -2.51, 36.25], [-4.55, -2.51, 35.49], [-5.51, -4.34, 34.73], [-4.57, -2.51, 33.26], [-5.54, -4.34, 32.5], [-6.5, -2.51, 31.74], [-5.67, -4.33, 30.25], [-6.59, -2.5, 29.48], [-4.5, -2.57, 28.72], [-6.55, -2.19, 27.28], [-4.68, -2.44, 26.35], [-6.0, -3.17, 24.92], [-6.34, -6.18, 45.24], [-4.45, -6.19, 44.4], [-5.36, -8.01, 43.64], [-4.49, -6.18, 42.23], [-5.46, -8.01, 41.46], [-6.44, -6.18, 40.7], [-5.56, -8.01, 39.24], [-6.52, -6.18, 38.48], [-4.53, -6.18, 37.72], [-6.55, -6.18, 36.25], [-4.55, -6.18, 35.49], [-5.51, -8.01, 34.73], [-4.57, -6.18, 33.26], [-5.54, -8.01, 32.5], [-6.5, -6.18, 31.74], [-5.67, -8.0, 30.28], [-6.55, -6.22, 29.5], [-4.52, -6.19, 28.86], [-6.4, -6.35, 27.27], [-4.56, -6.39, 26.28], [-5.85, -8.06, 25.43], [-3.39, -4.34, 45.24], [-1.49, -4.35, 44.4], [-2.4, -6.18, 43.64], [-1.54, -4.34, 42.23], [-2.5, -6.18, 41.46], [-3.48, -4.34, 40.7], [-2.6, -6.18, 39.24], [-3.56, -4.34, 38.48], [-1.57, -4.34, 37.72], [-3.59, -4.34, 36.25], [-1.59, -4.34, 35.49], [-2.56, -6.18, 34.73], [-1.62, -4.34, 33.26], [-2.58, -6.18, 32.5], [-3.54, -4.34, 31.74], [-2.59, -6.14, 30.32], [-3.64, -4.38, 29.59], [-1.72, -4.24, 28.62], [-5.1, -4.39, 26.88], [-7.21, -4.3, 26.54], [-2.74, -5.85, 26.78], [-3.39, -8.01, 45.24], [-7.41, -8.02, 44.4], [-5.36, -0.67, 43.64], [-7.45, -8.01, 42.23], [-5.46, -0.67, 41.46], [-3.48, -8.01, 40.7], [-5.56, -0.67, 39.24], [-3.56, -8.01, 38.48], [-7.48, -8.01, 37.72], [-3.59, -8.01, 36.25], [-7.51, -8.01, 35.49], [-5.51, -0.67, 34.73], [-7.53, -8.01, 33.26], [-5.54, -0.67, 32.5], [-3.54, -8.01, 31.74], [-5.66, -0.7, 30.25], [-3.67, -7.99, 29.5], [-7.64, -7.96, 28.76], [-3.81, -8.24, 27.25], [-7.65, -7.78, 26.57], [-2.98, -7.73, 24.94]], "largest_force_eV_per_A": 0.05}, "notes_on_the_results": {"warnings": ["The joined cell has rearranged, moving an atom of O in ZrO₂ by 2.3 Å, and another search could end elsewhere."]}, "run_times": ["structure search with the learned potential PET-MAD and D3 (201 atoms): 781 s on 16 vCPUs (AMD EPYC).", "r²SCAN+rVV10 potentials and edges of a bulk crystal in our DFT code, 2 runs (3 to 6 atoms): 3 to 4 s each on 16 vCPUs (AMD EPYC).", "HSE06 band edges of a bulk crystal in our DFT code, 2 runs (3 to 6 atoms): 6 to 7 s each on 16 vCPUs (AMD EPYC, Intel Xeon).", "r²SCAN+rVV10 relaxation of a slab in our DFT code, 3 runs (96 to 201 atoms): 56 to 948 s each on 16 vCPUs (AMD EPYC).", "r²SCAN+rVV10 single point of a slab in our DFT code, 3 runs (96 to 201 atoms): 27 to 204 s each on 16 vCPUs (AMD EPYC)."]}